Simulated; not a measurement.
{"material": "Pnma ThSe₂(101) on P3₁21 Te(10-10)", "family": "junctions of semiconductors and insulators", "design": {"substrate": "Te", "film": "ThSe2", "fit": 1}, "method": "One abrupt interface between two stoichiometric slabs in vacuum, at 0 K, with the film strained to the substrate. Indices are on the axes of each space group's standard setting. Each crystal was relaxed beforehand in r²SCAN+rVV10 in VASP. The learned potential PET-MAD ranked its faces and endings, and with D3 chose the arrangement, and but for magnetic metals and some other magnets set the film's thinning and inner displacements and each slab's far face, which DFT holds as they are. r²SCAN+rVV10 in our DFT code (PAW, 480 eV, dipole correction) relaxed up to 6 Å on each side of the interface, and the same atoms of each slab alone, for up to three pairs of endings. The values are those of the pair with the highest work of separation less the cost of its two cuts, which is the potential's less what the bare slabs gain in DFT. Band edges are those of the unstrained bulk crystals in HSE06, plus any spin–orbit shift from r²SCAN in VASP, lined up by the atoms' potentials in each slab's middle, and followed to the interface along any field there.", "check_against_measurements": {"summary": "The valence offsets were compared with published measurements on 103 pairs, whatever face was measured, and the conduction offsets on 40, many of them derived from measured gaps. They were 0.91 and 0.93 eV off (root mean square). Half of the valence offsets were within 0.38 eV, but 19 missed by over 1 eV, and the worst by 3.9 eV. Sorted afterwards, those with a face that is said to be made neutral by a partly filled plane, or with a warning of a field, did no better than predicting no change, and those with a gap of over 6 eV were about 1.2 eV off. The work and the dipole are unchecked. About a fifth of the library was added after this comparison: most of its magnets, ordered alloys and semimetals, every crystal of over 24 atoms, and those with Pr, Nd or a noble gas.", "properties": {"valence offset": {"bar": "missed, with a mean error in a change of 0.92 eV, against a bar of 0.35 and 1.76 for predicting no change", "least_change_taken_as_resolved": "0.95 eV"}, "conduction offset": {"bar": "missed, with a mean error in a change of 0.70 eV, against a bar of 0.35 and 1.42 for predicting no change", "least_change_taken_as_resolved": "0.95 eV"}}}, "warnings": ["Nothing tests whether the two crystals would react, or whether this interface could be grown. Other faces, endings or oxygen contents can give very different values."], "caution": "Some of these results are doubtful; see the notes after them.", "substrate": {"formula": "Te", "space_group": "P3_121", "lattice_lengths_A": [4.467, 4.467, 5.95], "face": "(10-10)", "cells_in_the_ending": 1, "outer_planes_before_relaxing": "Te, Te at 1.0 Å, Te at 2.1 Å", "hse06_gap_eV": 0.41, "r2scan_rvv10_gap_without_spin_orbit_coupling_eV": 0.34, "spin_orbit_coupling_included": true, "bare_ionisation_energy_eV": 4.7, "bare_electron_affinity_eV": 4.29}, "film": {"formula": "ThSe2", "space_group": "Pnma", "lattice_lengths_A": [7.611, 4.432, 9.085], "face": "(101)", "cells_in_the_ending": 1, "outer_planes_before_relaxing": "Se, ThSe at 1.9 Å, Se at 2.8 Å", "note": "The lattice lengths are the unstrained crystal's, and the bare levels the strained film's.", "hse06_gap_eV": 1.05, "r2scan_rvv10_gap_without_spin_orbit_coupling_eV": 0.93, "spin_orbit_coupling_included": true, "bare_ionisation_energy_eV": 6.4, "bare_electron_affinity_eV": 5.35}, "fit": "1 cell of ThSe₂(101) on 2 of Te(10-10), with [010] along [1-210], in 53.2 Å² and 84 atoms; the film is strained by +0.8% and +0.4% in the plane and −0.5% along its normal", "values": {"valence_offset_eV": -1.18, "conduction_offset_eV": -0.54, "work_of_separation_J_per_m2": 0.33, "shortest_distance_across_A": 3.15, "interface_dipole_eV": 0.51, "alignment": "a broken gap (type III), with the lower conduction edge in ThSe₂ and the higher valence edge in Te"}, "standard_errors": {"valence_offset_eV": 0.2, "conduction_offset_eV": 0.2, "interface_dipole_eV": 0.2}, "definitions": {"valence_offset_eV": "The film's valence edge less the substrate's.", "conduction_offset_eV": "The film's conduction edge less the substrate's.", "work_of_separation_J_per_m2": "The energy to part the interface into two relaxed slabs, with the film still strained.", "shortest_distance_across_A": "The shortest distance between an atom of the substrate and one of the film.", "interface_dipole_eV": "How far joining raises the film's levels against the substrate's, from where a common vacuum level puts them.", "standard_errors": "Rough allowances for tied endings, a field in a slab, charge in r²SCAN's bands or a semimetal's gap on the k-mesh. They aren't statistical, and leave out the method's own error."}, "search": ["the learned potential PET-MAD, with D3's dispersion, relaxed 32 placings, and has a work of separation of 0.37 J/m² for this one", "Te ends, before relaxing and in one cell of its face, in Te, Te at 1.0 Å, Te at 2.1 Å", "ThSe₂ ends, before relaxing and in one cell of its face, in Se, ThSe at 1.9 Å, Se at 2.8 Å"], "other_endings": [], "bonding": "shortest distance across 3.15 Å (Se–Te, the film's atom first); contacts within 1.17 times their covalent radii and 0.7 Å of both atoms' shortest: Th–Te 1.9 per nm² at 3.38 Å", "structure": {"cell_A": [[4.467, 0.0, 0.0], [0.0, 11.901, 0.0], [0.0, 0.0, 61.44]], "symbols": "Te Te Te Te Te Te Te Te Te Te Te Te Te Te Te Te Te Te Te Te Te Te Te Te Te Te Te Te Te Te Te Te Te Te Te Te Se Th Se Se Th Se Se Th Se Se Se Th Th Se Se Se Th Se Se Th Se Se Se Th Th Se Se Se Th Se Se Th Se Se Se Th Th Se Se Se Th Se Se Th Se Se Th Se", "substrate_atoms": 36, "positions_from_the_learned_potential_A": [[2.75, 11.79, 6.64], [1.07, 1.9, 7.55], [2.82, 3.88, 8.66], [0.57, 11.89, 10.56], [3.28, 1.98, 11.57], [0.59, 3.97, 12.6], [2.83, 0.0, 14.41], [1.05, 1.98, 15.44], [2.83, 3.97, 16.47], [0.59, 0.0, 18.28], [3.28, 1.98, 19.31], [0.59, 3.97, 20.33], [2.83, 0.0, 22.15], [1.05, 1.98, 23.18], [2.84, 3.99, 24.23], [0.54, 0.17, 25.97], [3.28, 2.16, 26.98], [0.46, 4.11, 28.07], [2.75, 5.84, 6.64], [1.07, 7.85, 7.55], [2.82, 9.83, 8.66], [0.57, 5.94, 10.56], [3.28, 7.93, 11.57], [0.59, 9.92, 12.6], [2.83, 5.95, 14.41], [1.05, 7.93, 15.44], [2.83, 9.92, 16.47], [0.59, 5.95, 18.28], [3.28, 7.93, 19.31], [0.59, 9.92, 20.33], [2.83, 5.95, 22.15], [1.05, 7.93, 23.18], [2.81, 9.92, 24.22], [0.48, 6.04, 26.02], [3.22, 7.98, 27.12], [0.57, 10.01, 28.07], [4.37, 7.99, 54.8], [2.13, 8.59, 53.14], [4.34, 10.97, 52.86], [4.35, 2.56, 52.19], [2.11, 0.64, 51.44], [4.36, 7.12, 51.45], [2.12, 9.71, 50.36], [4.35, 4.6, 49.97], [2.12, 2.83, 49.55], [4.35, 0.08, 49.02], [2.12, 6.3, 48.72], [4.35, 8.76, 48.7], [2.12, 1.11, 47.15], [4.35, 3.65, 47.11], [2.11, 9.89, 46.77], [4.35, 7.18, 46.2], [2.12, 5.31, 45.72], [4.35, 0.28, 45.42], [2.11, 2.62, 44.57], [4.35, 9.5, 44.27], [2.11, 7.62, 43.79], [4.35, 4.93, 43.22], [2.12, 11.16, 42.88], [4.35, 1.79, 42.84], [2.12, 6.02, 41.34], [4.35, 8.56, 41.31], [2.11, 2.89, 40.97], [4.35, 0.19, 40.4], [2.12, 10.21, 39.92], [4.35, 5.19, 39.61], [2.11, 7.53, 38.77], [4.35, 2.51, 38.46], [2.11, 0.63, 37.98], [4.35, 9.83, 37.41], [2.12, 4.17, 37.07], [4.35, 6.7, 37.04], [2.12, 10.93, 35.51], [4.34, 1.53, 35.48], [2.11, 7.71, 35.14], [4.35, 4.98, 34.62], [2.11, 3.21, 34.23], [4.35, 9.96, 33.84], [2.09, 0.66, 32.84], [4.38, 7.15, 32.72], [2.13, 5.23, 31.93], [2.13, 8.77, 31.26], [4.29, 11.14, 31.13], [2.03, 0.31, 29.63]], "relaxed_positions_A": [[2.75, 11.79, 6.64], [1.07, 1.9, 7.55], [2.82, 3.88, 8.66], [0.57, 11.89, 10.56], [3.28, 1.98, 11.57], [0.59, 3.97, 12.6], [2.83, 0.0, 14.41], [1.05, 1.98, 15.44], [2.83, 3.97, 16.47], [0.59, 0.0, 18.28], [3.28, 1.98, 19.31], [0.59, 3.97, 20.33], [2.83, 0.0, 22.15], [1.05, 1.98, 23.18], [2.85, 3.98, 24.22], [0.55, 0.13, 25.94], [3.3, 2.11, 26.94], [0.53, 4.05, 28.02], [2.75, 5.84, 6.64], [1.07, 7.85, 7.55], [2.82, 9.83, 8.66], [0.57, 5.94, 10.56], [3.28, 7.93, 11.57], [0.59, 9.92, 12.6], [2.83, 5.95, 14.41], [1.05, 7.93, 15.44], [2.83, 9.92, 16.47], [0.59, 5.95, 18.28], [3.28, 7.93, 19.31], [0.59, 9.92, 20.33], [2.83, 5.95, 22.15], [1.05, 7.93, 23.18], [2.81, 9.91, 24.21], [0.55, 6.0, 26.0], [3.28, 7.94, 27.09], [0.57, 9.96, 28.03], [4.36, 7.98, 54.79], [2.12, 8.58, 53.13], [4.33, 10.96, 52.85], [4.34, 2.55, 52.17], [2.1, 0.63, 51.42], [4.35, 7.11, 51.43], [2.11, 9.7, 50.34], [4.34, 4.59, 49.95], [2.11, 2.82, 49.54], [4.34, 0.07, 49.0], [2.11, 6.29, 48.7], [4.34, 8.75, 48.69], [2.11, 1.1, 47.13], [4.34, 3.64, 47.1], [2.1, 9.88, 46.76], [4.34, 7.17, 46.19], [2.1, 5.3, 45.71], [4.34, 0.27, 45.4], [2.1, 2.61, 44.55], [4.34, 9.49, 44.25], [2.1, 7.61, 43.77], [4.34, 4.92, 43.2], [2.11, 11.15, 42.86], [4.34, 1.78, 42.82], [2.11, 6.01, 41.33], [4.34, 8.55, 41.29], [2.1, 2.88, 40.95], [4.34, 0.18, 40.38], [2.1, 10.2, 39.9], [4.34, 5.18, 39.6], [2.1, 7.52, 38.75], [4.34, 2.5, 38.45], [2.1, 0.62, 37.97], [4.34, 9.82, 37.4], [2.11, 4.16, 37.06], [4.34, 6.69, 37.02], [2.1, 10.94, 35.47], [4.34, 1.55, 35.49], [2.1, 7.74, 35.14], [4.34, 5.02, 34.6], [2.11, 3.23, 34.21], [4.34, 10.01, 33.8], [2.08, 0.68, 32.87], [4.36, 7.2, 32.69], [2.12, 5.28, 31.98], [2.13, 8.8, 31.26], [4.26, 11.18, 31.09], [2.02, 0.35, 29.65]], "largest_force_eV_per_A": 0.064}, "notes_on_the_results": {"warnings": ["In r²SCAN's narrower gaps the two crystals' bands overlap, so charge that passes between them may make the offsets too small."]}, "run_times": ["structure search with the learned potential PET-MAD and D3 (84 atoms): 117 s on 16 vCPUs (AMD EPYC).", "r²SCAN+rVV10 potentials and edges of a bulk crystal in our DFT code, 2 runs (3 to 12 atoms): 4 to 7 s each on 16 vCPUs (AMD EPYC).", "HSE06 band edges of a bulk crystal in our DFT code, 2 runs (3 to 12 atoms): 7 to 12 s each on 16 vCPUs (AMD EPYC).", "r²SCAN+rVV10 relaxation of a slab in our DFT code, 3 runs (36 to 84 atoms): 46 to 288 s each on 16 vCPUs (AMD EPYC).", "r²SCAN+rVV10 single point of a slab in our DFT code, 3 runs (36 to 84 atoms): 54 to 217 s each on 16 vCPUs (AMD EPYC, Intel Xeon)."]}